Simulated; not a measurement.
{"series": "Diffusion of Sn along grain boundaries of Ru (hcp)", "what_changes": "the boundary", "about": "These values are gathered from the members' own records, and the series may have further members that aren't given here. A pair of members is compared in the methods that have both. The methods disagree on it if two put it in opposite orders, each by more than any stated margin, and it's otherwise too close to tell if one is within that margin. Signs are counted likewise. A percentage is null where the mean size is within the margin. Agreement between methods doesn't show that they're right.", "quantities": [{"quantity": "activation energy in the easiest direction, in eV", "methods_and_checks": ["r²SCAN forms and saddles in the DFT code, from a learned potential's search, with the other methods as single points on those structures, scaled to their own lattices. They're at 0 K, with one defect in a small periodic cell. Each activation energy counts from the lowest state in its own cell, so a boundary that binds the mover can have a higher one than the crystal and still carry more. H, B, C, N and O were made to travel only as interstitials. This sort missed its lab check, of activation energies in metals. Differences between guests in one metal were off by 0.41 eV, or 148% of their measured size. Differences between metals' self-diffusion were off by 0.50 eV, or 54% of their measured size. Most guests' measurements are of the triple product, which includes segregation, and were compared with the route's top over the guest in the perfect crystal. The median of three of our higher-energy boundaries stood for a polycrystal. Each was taken in its easiest direction, though a real polycrystal needs the harder ones too."], "members": [{"member": "Σ13 (31-40)[0001] symmetric tilt boundary", "r²SCAN": 2.85, "PBEsol": 2.99, "RPBE": 2.65}, {"member": "(10-11)[1-210] symmetric tilt boundary", "r²SCAN": 3.46, "PBEsol": 3.68, "RPBE": 3.23}, {"member": "(11-22)[1-100] symmetric tilt boundary", "r²SCAN": 3.63, "PBEsol": 3.84, "RPBE": 3.37}, {"member": "(10-13)[1-210] symmetric tilt boundary", "r²SCAN": 3.17, "PBEsol": 3.38, "RPBE": 2.98}, {"member": "(10-12)[1-210] symmetric tilt boundary", "r²SCAN": 3.62, "PBEsol": 3.89, "RPBE": 3.38}, {"member": "(11-21)[1-100] symmetric tilt boundary", "r²SCAN": 3.18, "PBEsol": 3.41, "RPBE": 2.97}, {"member": "(20-21)[1-210] symmetric tilt boundary", "r²SCAN": 3.5, "PBEsol": 3.64, "RPBE": 3.25}, {"member": "Σ7 (0001) twist boundary", "r²SCAN": 3.37, "PBEsol": 3.57, "RPBE": 3.14}, {"member": "Σ7 (21-30)[0001] symmetric tilt boundary", "note": "For Sn as an interstitial, or on a site beside an interstitial Ru atom, at the boundary: in this narrow cell it can travel through its periodic image, by a closed row of displaced atoms or by leaving a part of itself behind, which is no lone defect's route. Such forms, and the hops whose proposed paths do so, were set aside. ", "r²SCAN": 3.36, "PBEsol": 3.58, "RPBE": 3.15}, {"member": "(11-23)[1-100] symmetric tilt boundary", "r²SCAN": 3.17, "PBEsol": 3.42, "RPBE": 2.95}, {"member": "(21-31) twin boundary", "r²SCAN": 3.25, "PBEsol": 3.47, "RPBE": 3.06}, {"member": "(11-24)[1-100] symmetric tilt boundary", "r²SCAN": 3.1, "PBEsol": 3.22, "RPBE": 2.84}], "agreement": {"margin": 0.05, "all methods": {"on_each_member's_sign": {"agree": 12, "disagree": 0}, "on_each_pair's_order": {"agree": 59, "disagree": 0, "too_close_to_tell": 7}}, "PBEsol against r²SCAN": {"on_each_member's_sign": {"agree": 12, "disagree": 0}, "on_each_pair's_order": {"agree": 59, "disagree": 0, "too_close_to_tell": 7}, "mean_difference": 0.203, "mean_absolute_difference_as_percent_of_the_mean_size": 6.1, "mean_absolute_difference_in_changes_between_members_as_percent_of_their_mean_size": 19.3}, "RPBE against r²SCAN": {"on_each_member's_sign": {"agree": 12, "disagree": 0}, "on_each_pair's_order": {"agree": 60, "disagree": 0, "too_close_to_tell": 6}, "mean_difference": -0.224, "mean_absolute_difference_as_percent_of_the_mean_size": 6.8, "mean_absolute_difference_in_changes_between_members_as_percent_of_their_mean_size": 11.1}}}, {"quantity": "segregation energy of the lowest state, in eV (negative where it's bound)", "methods_and_checks": ["r²SCAN forms and saddles in the DFT code, from a learned potential's search, with the other methods as single points on those structures, scaled to their own lattices. They're at 0 K, with one defect in a small periodic cell. Each activation energy counts from the lowest state in its own cell, so a boundary that binds the mover can have a higher one than the crystal and still carry more. H, B, C, N and O were made to travel only as interstitials. This sort missed its lab check, of activation energies in metals. Differences between guests in one metal were off by 0.41 eV, or 148% of their measured size. Differences between metals' self-diffusion were off by 0.50 eV, or 54% of their measured size. Most guests' measurements are of the triple product, which includes segregation, and were compared with the route's top over the guest in the perfect crystal. The median of three of our higher-energy boundaries stood for a polycrystal. Each was taken in its easiest direction, though a real polycrystal needs the harder ones too."], "members": [{"member": "Σ13 (31-40)[0001] symmetric tilt boundary", "r²SCAN": -1.16, "PBEsol": -1.22, "RPBE": -1.12}, {"member": "(10-11)[1-210] symmetric tilt boundary", "r²SCAN": -0.23, "PBEsol": -0.25, "RPBE": -0.23}, {"member": "(11-22)[1-100] symmetric tilt boundary", "r²SCAN": -0.56, "PBEsol": -0.58, "RPBE": -0.53}, {"member": "(10-13)[1-210] symmetric tilt boundary", "r²SCAN": -0.82, "PBEsol": -0.85, "RPBE": -0.78}, {"member": "(10-12)[1-210] symmetric tilt boundary", "r²SCAN": -0.5, "PBEsol": -0.55, "RPBE": -0.5}, {"member": "(11-21)[1-100] symmetric tilt boundary", "r²SCAN": -0.53, "PBEsol": -0.55, "RPBE": -0.5}, {"member": "(20-21)[1-210] symmetric tilt boundary", "r²SCAN": -1.01, "PBEsol": -1.03, "RPBE": -0.95}, {"member": "Σ7 (0001) twist boundary", "r²SCAN": -0.76, "PBEsol": -0.77, "RPBE": -0.72}, {"member": "Σ7 (21-30)[0001] symmetric tilt boundary", "note": "For Sn as an interstitial, or on a site beside an interstitial Ru atom, at the boundary: in this narrow cell it can travel through its periodic image, by a closed row of displaced atoms or by leaving a part of itself behind, which is no lone defect's route. Such forms, and the hops whose proposed paths do so, were set aside. ", "r²SCAN": -1.56, "PBEsol": -1.64, "RPBE": -1.5}, {"member": "(11-23)[1-100] symmetric tilt boundary", "r²SCAN": -1.34, "PBEsol": -1.39, "RPBE": -1.27}, {"member": "(21-31) twin boundary", "r²SCAN": -1.15, "PBEsol": -1.24, "RPBE": -1.13}, {"member": "(11-24)[1-100] symmetric tilt boundary", "r²SCAN": -1.12, "PBEsol": -1.18, "RPBE": -1.08}], "agreement": {"margin": 0.05, "all methods": {"on_each_member's_sign": {"agree": 12, "disagree": 0}, "on_each_pair's_order": {"agree": 60, "disagree": 0, "too_close_to_tell": 6}}, "PBEsol against r²SCAN": {"on_each_member's_sign": {"agree": 12, "disagree": 0}, "on_each_pair's_order": {"agree": 60, "disagree": 0, "too_close_to_tell": 6}, "mean_difference": -0.0425, "mean_absolute_difference_as_percent_of_the_mean_size": 4.7, "mean_absolute_difference_in_changes_between_members_as_percent_of_their_mean_size": 6.5}, "RPBE against r²SCAN": {"on_each_member's_sign": {"agree": 12, "disagree": 0}, "on_each_pair's_order": {"agree": 60, "disagree": 0, "too_close_to_tell": 6}, "mean_difference": 0.0358, "mean_absolute_difference_as_percent_of_the_mean_size": 4.0, "mean_absolute_difference_in_changes_between_members_as_percent_of_their_mean_size": 5.4}}}, {"quantity": "activation energy in the easiest direction less the perfect crystal's, in eV", "methods_and_checks": ["r²SCAN forms and saddles in the DFT code, from a learned potential's search, with the other methods as single points on those structures, scaled to their own lattices. They're at 0 K, with one defect in a small periodic cell. Each activation energy counts from the lowest state in its own cell, so a boundary that binds the mover can have a higher one than the crystal and still carry more. H, B, C, N and O were made to travel only as interstitials. This sort missed its lab check, of activation energies in metals. Differences between guests in one metal were off by 0.41 eV, or 148% of their measured size. Differences between metals' self-diffusion were off by 0.50 eV, or 54% of their measured size. Most guests' measurements are of the triple product, which includes segregation, and were compared with the route's top over the guest in the perfect crystal. The median of three of our higher-energy boundaries stood for a polycrystal. Each was taken in its easiest direction, though a real polycrystal needs the harder ones too."], "members": [{"member": "Σ13 (31-40)[0001] symmetric tilt boundary", "r²SCAN": -1.93, "PBEsol": -2.06, "RPBE": -1.79}, {"member": "(10-11)[1-210] symmetric tilt boundary", "r²SCAN": -1.32, "PBEsol": -1.38, "RPBE": -1.22}, {"member": "(11-22)[1-100] symmetric tilt boundary", "r²SCAN": -1.15, "PBEsol": -1.22, "RPBE": -1.07}, {"member": "(10-13)[1-210] symmetric tilt boundary", "r²SCAN": -1.62, "PBEsol": -1.68, "RPBE": -1.47}, {"member": "(10-12)[1-210] symmetric tilt boundary", "r²SCAN": -1.16, "PBEsol": -1.17, "RPBE": -1.06}, {"member": "(11-21)[1-100] symmetric tilt boundary", "r²SCAN": -1.6, "PBEsol": -1.65, "RPBE": -1.48}, {"member": "(20-21)[1-210] symmetric tilt boundary", "r²SCAN": -1.29, "PBEsol": -1.42, "RPBE": -1.2}, {"member": "Σ7 (0001) twist boundary", "r²SCAN": -1.41, "PBEsol": -1.48, "RPBE": -1.31}, {"member": "Σ7 (21-30)[0001] symmetric tilt boundary", "note": "For Sn as an interstitial, or on a site beside an interstitial Ru atom, at the boundary: in this narrow cell it can travel through its periodic image, by a closed row of displaced atoms or by leaving a part of itself behind, which is no lone defect's route. Such forms, and the hops whose proposed paths do so, were set aside. ", "r²SCAN": -1.43, "PBEsol": -1.48, "RPBE": -1.29}, {"member": "(11-23)[1-100] symmetric tilt boundary", "r²SCAN": -1.62, "PBEsol": -1.64, "RPBE": -1.49}, {"member": "(21-31) twin boundary", "r²SCAN": -1.53, "PBEsol": -1.59, "RPBE": -1.39}, {"member": "(11-24)[1-100] symmetric tilt boundary", "r²SCAN": -1.69, "PBEsol": -1.83, "RPBE": -1.6}], "agreement": {"margin": 0.05, "all methods": {"on_each_member's_sign": {"agree": 12, "disagree": 0}, "on_each_pair's_order": {"agree": 59, "disagree": 0, "too_close_to_tell": 7}}, "PBEsol against r²SCAN": {"on_each_member's_sign": {"agree": 12, "disagree": 0}, "on_each_pair's_order": {"agree": 59, "disagree": 0, "too_close_to_tell": 7}, "mean_difference": -0.0708, "mean_absolute_difference_as_percent_of_the_mean_size": 4.8, "mean_absolute_difference_in_changes_between_members_as_percent_of_their_mean_size": 17.4}, "RPBE against r²SCAN": {"on_each_member's_sign": {"agree": 12, "disagree": 0}, "on_each_pair's_order": {"agree": 60, "disagree": 0, "too_close_to_tell": 6}, "mean_difference": 0.115, "mean_absolute_difference_as_percent_of_the_mean_size": 7.8, "mean_absolute_difference_in_changes_between_members_as_percent_of_their_mean_size": 10.5}}}, {"quantity": "activation energy of that mover's dilute flux in the easiest direction less the perfect crystal's, in eV (with the segregation energy counted)", "methods_and_checks": ["r²SCAN forms and saddles in the DFT code, from a learned potential's search, with the other methods as single points on those structures, scaled to their own lattices. They're at 0 K, with one defect in a small periodic cell. Each activation energy counts from the lowest state in its own cell, so a boundary that binds the mover can have a higher one than the crystal and still carry more. H, B, C, N and O were made to travel only as interstitials. This sort missed its lab check, of activation energies in metals. Differences between guests in one metal were off by 0.41 eV, or 148% of their measured size. Differences between metals' self-diffusion were off by 0.50 eV, or 54% of their measured size. Most guests' measurements are of the triple product, which includes segregation, and were compared with the route's top over the guest in the perfect crystal. The median of three of our higher-energy boundaries stood for a polycrystal. Each was taken in its easiest direction, though a real polycrystal needs the harder ones too."], "members": [{"member": "Σ13 (31-40)[0001] symmetric tilt boundary", "r²SCAN": -3.1, "PBEsol": -3.28, "RPBE": -2.92}, {"member": "(10-11)[1-210] symmetric tilt boundary", "r²SCAN": -1.55, "PBEsol": -1.63, "RPBE": -1.45}, {"member": "(11-22)[1-100] symmetric tilt boundary", "r²SCAN": -1.71, "PBEsol": -1.81, "RPBE": -1.6}, {"member": "(10-13)[1-210] symmetric tilt boundary", "r²SCAN": -2.44, "PBEsol": -2.52, "RPBE": -2.25}, {"member": "(10-12)[1-210] symmetric tilt boundary", "r²SCAN": -1.66, "PBEsol": -1.72, "RPBE": -1.56}, {"member": "(11-21)[1-100] symmetric tilt boundary", "r²SCAN": -2.13, "PBEsol": -2.2, "RPBE": -1.98}, {"member": "(20-21)[1-210] symmetric tilt boundary", "r²SCAN": -2.3, "PBEsol": -2.45, "RPBE": -2.15}, {"member": "Σ7 (0001) twist boundary", "r²SCAN": -2.17, "PBEsol": -2.26, "RPBE": -2.02}, {"member": "Σ7 (21-30)[0001] symmetric tilt boundary", "note": "For Sn as an interstitial, or on a site beside an interstitial Ru atom, at the boundary: in this narrow cell it can travel through its periodic image, by a closed row of displaced atoms or by leaving a part of itself behind, which is no lone defect's route. Such forms, and the hops whose proposed paths do so, were set aside. ", "r²SCAN": -2.99, "PBEsol": -3.13, "RPBE": -2.8}, {"member": "(11-23)[1-100] symmetric tilt boundary", "r²SCAN": -2.95, "PBEsol": -3.03, "RPBE": -2.77}, {"member": "(21-31) twin boundary", "r²SCAN": -2.68, "PBEsol": -2.83, "RPBE": -2.52}, {"member": "(11-24)[1-100] symmetric tilt boundary", "r²SCAN": -2.81, "PBEsol": -3.01, "RPBE": -2.68}], "agreement": {"margin": 0.05, "all methods": {"on_each_member's_sign": {"agree": 12, "disagree": 0}, "on_each_pair's_order": {"agree": 62, "disagree": 0, "too_close_to_tell": 4}}, "PBEsol against r²SCAN": {"on_each_member's_sign": {"agree": 12, "disagree": 0}, "on_each_pair's_order": {"agree": 62, "disagree": 0, "too_close_to_tell": 4}, "mean_difference": -0.115, "mean_absolute_difference_as_percent_of_the_mean_size": 4.8, "mean_absolute_difference_in_changes_between_members_as_percent_of_their_mean_size": 8.3}, "RPBE against r²SCAN": {"on_each_member's_sign": {"agree": 12, "disagree": 0}, "on_each_pair's_order": {"agree": 63, "disagree": 0, "too_close_to_tell": 3}, "mean_difference": 0.149, "mean_absolute_difference_as_percent_of_the_mean_size": 6.3, "mean_absolute_difference_in_changes_between_members_as_percent_of_their_mean_size": 6.0}}}]}